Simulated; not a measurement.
{"material": "amorphous Ge₂₇Ga₆Si₆Te₅₁.₂Se₉.₈", "family": "chalcogenide glasses", "design": {"Ge": 27, "As": 0, "Sb": 0, "Si": 6, "Ga": 6, "chalcogens": {"Te": 84, "Se": 16}}, "nominal_atomic_percent": {"Ge": 27, "Ga": 6, "Si": 6, "Te": 51.24, "Se": 9.76}, "method": "One small cell of this glass, which a learned potential quenched from the melt. r²SCAN-D3 in the DFT code relaxed the atoms without spin, in a cell whose volume the potential had set, and HSE06 was run on the result. A gap lies between a cell's highest filled and lowest empty levels at Γ. The gap without tail states leaves about four orbitals per hundred atoms out of each band. The formation energy is from the elements' crystals, with no correction. The quench is many orders of magnitude faster than any real melt's, and the glass has no hydrogen or pores, so a deposited film may be denser or lighter. This composition may crystallise or unmix when it is really melted. In tests r²SCAN-D3 lowered the potential's resting cells by 20 to 75 meV/atom, so the potential's structures are approximate.", "check_against_measurements": "None of these values has been checked against measurements.", "atoms_in_the_cell": {"Ga": 4, "Ge": 21, "Se": 8, "Si": 5, "Te": 40}, "shows_crystalline_order": false, "formation_energy_ev_per_atom": -0.056, "r2scan_gap_ev": 0.424, "r2scan_gap_without_tail_states_ev": 1.082, "hse06_gap_ev": 0.672, "hse06_gap_without_tail_states_ev": 1.445, "relaxation": {"converged": true, "steps": 10, "energy_change_ev": -1.857, "largest_force_left_ev_per_angstrom": 0.043}, "structure_from_the_learned_potential": {"cubic_cell_side_angstrom": 13.696, "positions_angstrom": {"Ga": [[9.193, 12.032, 9.77], [11.606, 8.625, 2.595], [9.471, 0.208, 1.786], [8.599, 12.656, 4.535]], "Ge": [[7.581, 7.498, 9.622], [0.17, 8.103, 5.086], [2.952, 9.772, 10.501], [2.439, 12.008, 9.461], [5.711, 12.324, 11.416], [7.145, 5.556, 12.48], [6.546, 3.809, 4.49], [1.517, 7.091, 12.768], [2.392, 6.59, 7.657], [3.804, 2.225, 11.835], [9.222, 8.455, 12.64], [10.428, 6.489, 5.961], [0.671, 10.14, 1.568], [4.595, 0.359, 4.026], [13.575, 5.637, 8.158], [12.473, 0.354, 3.253], [10.241, 5.144, 10.478], [7.953, 1.235, 11.997], [5.012, 5.88, 4.459], [11.494, 1.908, 0.277], [3.144, 5.827, 11.361]], "Se": [[9.067, 2.211, 0.476], [6.757, 7.941, 12.127], [10.052, 0.916, 4.074], [11.644, 13.247, 0.859], [12.142, 2.455, 11.743], [0.751, 13.072, 10.82], [13.381, 5.58, 13.26], [10.008, 7.69, 10.284]], "Si": [[8.36, 6.481, 2.327], [7.787, 9.733, 6.657], [2.465, 3.601, 5.417], [0.347, 3.637, 12.271], [13.062, 12.592, 9.066]], "Te": [[2.398, 1.094, 5.258], [12.786, 2.89, 2.292], [7.801, 7.194, 6.692], [9.01, 4.562, 3.852], [5.903, 6.881, 2.066], [9.102, 8.702, 3.217], [7.576, 4.599, 10.051], [1.631, 12.58, 1.375], [3.884, 11.83, 2.764], [11.476, 10.787, 9.769], [12.423, 8.094, 7.281], [5.793, 2.185, 2.59], [0.588, 8.844, 11.074], [6.699, 2.486, 6.723], [0.043, 3.973, 6.031], [4.165, 7.545, 9.504], [2.877, 4.783, 3.271], [9.92, 10.907, 5.974], [10.813, 4.534, 7.841], [3.994, 4.48, 7.233], [9.597, 5.937, 0.136], [8.514, 12.214, 12.293], [5.562, 0.594, 13.286], [4.469, 13.628, 9.366], [9.277, 0.678, 8.608], [0.985, 11.717, 7.329], [2.416, 8.184, 1.314], [7.761, 12.084, 2.133], [1.811, 2.181, 13.692], [5.854, 10.4, 5.197], [6.368, 13.26, 5.944], [4.679, 4.568, 13.125], [12.212, 9.484, 0.234], [7.162, 10.414, 9.02], [12.744, 6.428, 3.421], [1.675, 3.95, 10.129], [11.954, 0.884, 7.994], [13.179, 10.428, 3.99], [2.74, 8.173, 5.567], [4.167, 10.545, 12.646]]}}, "structure_relaxed_by_dft": {"cubic_cell_side_angstrom": 13.696, "positions_angstrom": {"Ga": [[9.173, 11.965, 9.545], [11.666, 8.551, 2.506], [9.397, 0.148, 1.764], [8.537, 12.615, 4.445]], "Ge": [[7.614, 7.553, 9.46], [0.117, 8.094, 5.119], [2.946, 9.737, 10.619], [2.504, 11.919, 9.468], [5.461, 12.448, 11.688], [7.064, 5.72, 12.376], [6.548, 3.921, 4.584], [1.496, 7.182, 12.827], [2.164, 6.752, 7.815], [4.09, 2.499, 11.846], [9.457, 8.224, 12.544], [10.384, 6.435, 5.657], [0.561, 10.317, 1.55], [4.587, 0.494, 4.023], [13.017, 5.38, 8.038], [12.523, 0.237, 3.214], [10.11, 4.981, 10.204], [7.929, 1.149, 11.892], [5.062, 6.069, 4.722], [11.637, 1.926, 0.31], [3.229, 5.895, 11.496]], "Se": [[9.139, 2.087, 0.276], [6.96, 8.108, 12.245], [9.992, 0.83, 4.012], [11.689, 13.262, 0.807], [12.418, 2.456, 11.817], [0.881, 12.976, 10.859], [13.348, 5.692, 13.252], [10.057, 7.528, 10.128]], "Si": [[8.433, 6.322, 2.349], [7.707, 9.701, 6.468], [2.412, 3.718, 5.511], [0.527, 3.75, 12.408], [13.071, 12.495, 9.166]], "Te": [[2.478, 1.178, 5.385], [12.712, 2.906, 2.432], [7.877, 7.184, 6.605], [9.078, 4.341, 3.75], [6.007, 6.772, 2.182], [9.147, 8.598, 3.018], [7.394, 4.488, 10.12], [1.52, 12.783, 1.35], [3.951, 12.08, 2.564], [11.436, 10.841, 10.055], [12.307, 7.976, 7.251], [5.987, 2.216, 2.679], [0.569, 8.819, 11.065], [6.819, 2.358, 6.647], [13.631, 3.765, 5.92], [4.204, 7.591, 9.57], [3.064, 4.808, 3.407], [9.813, 11.028, 6.057], [10.447, 4.394, 7.532], [3.849, 4.633, 7.379], [9.406, 5.639, 13.678], [8.099, 12.053, 12.047], [5.546, 0.729, 13.402], [4.589, 13.457, 9.419], [9.526, 0.835, 9.15], [0.987, 11.57, 7.41], [2.384, 8.377, 1.308], [7.786, 11.926, 2.045], [2.21, 2.529, 0.128], [5.73, 10.257, 5.104], [6.341, 13.271, 5.86], [4.816, 4.728, 13.433], [12.1, 9.674, 0.192], [7.18, 10.334, 8.881], [13.044, 6.461, 3.237], [1.735, 4.121, 10.213], [11.986, 0.693, 7.924], [13.052, 10.399, 3.962], [2.634, 8.33, 5.674], [4.1, 10.505, 12.8]]}}, "run_times": ["a learned potential's quench at 0.5 K/ps in LAMMPS, 4 melts to a run, 4 runs (400 atoms): 7,410 to 7,711 s each on 4 vCPUs (Intel Xeon).", "a learned potential's quench of 6 small cells in LAMMPS (80 atoms): 229 s on 4 vCPUs (Intel Xeon).", "r²SCAN-D3 relaxation, 6 runs (78 to 83 atoms): 102 to 400 s each on 16 vCPUs (AMD EPYC, Intel Xeon).", "r²SCAN-D3 single point, 6 runs (78 to 83 atoms): 10 to 13 s each on 16 vCPUs (AMD EPYC).", "HSE06 single point, 6 runs (78 to 83 atoms): 29 to 63 s each on 16 vCPUs (AMD EPYC, Intel Xeon)."]}